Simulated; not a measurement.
{"formula": "Gd2H4Se", "space_group": "R-3m", "property": "magnetic ground state among collinear orders", "method": {"name": "r²SCAN", "program": "dft", "known_error": "On compounds whose moments are Gd's in our tests, it told rightly whether a magnet has a net moment or is an antiferromagnet in 74 of 88, and gave a net moment to 14 of the 68 antiferromagnets. Its competing phases and elements may have used any of our builds. Put on one zero, their energies agreed within 0.13 meV per atom in nine of ten, but about one magnetic run in fifty ended in another state."}, "notes": ["The moments are spins alone, and a site's is that within a sphere whose radius is about 0.4 of its atom's shortest bond.", "The gap in r²SCAN is typically 20 to 30% too narrow, by our tests."], "caution": "Some of these results are doubtful; see the notes after them.", "structure": {"cell": {"a": 3.814, "c": 21.715}, "sites": [["Gd", "6c", 0, 0, 0.2415], ["H", "6c", 0, 0, 0.1373], ["H", "6c", 0, 0, 0.434], ["Se", "3a", 0, 0, 0]], "relaxed_in": "r²SCAN", "starting_structure": "a guess, made by putting other elements into another crystal's structure, and relaxing or resizing it with learned potentials"}, "values": {"magnetic_order": "antiferromagnetic", "kind_of_order_is_decided_in_this_method": true, "net_moment_μB_per_formula_unit": 0.0, "site_moments_μB": {"Gd": [6.85, -6.85]}, "list_of_orders": [{"order": "the ground state's order (spins opposed in 2/3 of the Gd–Gd pairs at 3.81 Å, 1/3 at 3.93 Å, 1/3 at 4.56 Å and all at 5.94 Å)", "energy_meV_per_magnetic_atom": -7.4}, {"order": "spins opposed in 2/3 of the Gd–Gd pairs at 3.81 Å, 2/3 at 3.93 Å, 1/3 at 4.56 Å and all at 5.94 Å", "energy_meV_per_magnetic_atom": -7.0}, {"order": "spins opposed in none of the Gd–Gd pairs at 3.81 Å, all at 3.93 Å, all at 4.56 Å and all at 5.94 Å", "energy_meV_per_magnetic_atom": -6.4}, {"order": "spins opposed in 2/3 of the Gd–Gd pairs at 3.81 Å, 2/3 at 3.93 Å, 2/3 at 4.56 Å and none at 5.94 Å", "energy_meV_per_magnetic_atom": -4.3}, {"order": "parallel spins", "energy_meV_per_magnetic_atom": 0}]}, "ground_state": {"method": "r²SCAN", "program": "dft", "energy_above_hull_meV_per_atom": 0}, "notes_on_the_results": {"notes": ["By their coarse meshes of k-points, the list's energies can be several meV off.", "Spins are opposed in 2/3 of the Gd–Gd pairs at 3.81 Å and in 1/3 at 3.93 Å. The spins form alternating (012) layers, 3.2 Å apart. The pairs that Se bridges at over 140° are Gd–Se–Gd at 5.94 Å (180°), all opposed.", "This is the lowest state found from eight collinear starts. The list's distances and energies, per Gd, are from rougher runs with fewer k-points, on the structure relaxed from parallel spins. With the full k-points, and relaxed only where that promised a gain, this state lies 6.5 meV per Gd below parallel spins. Relaxing this order promised next to no gain, so its structure is the one to which the parallel start relaxed. The list leaves out further states, from −3.8 up."]}}